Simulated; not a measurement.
{"property": "energy of slip along a plane", "host": "PdGe", "host_structure": "MnP-type", "slip": "slip by [1 0 0] on (0 1 0)", "series": ["The slip by [1 0 0] on (0 1 0) in MnP-type crystals", "Slip in MnP-type PdGe"], "definition": "It's the generalised stacking-fault energy: the excess over the perfect crystal, for each unit of area, as the crystal above a plane slips on that below. Its highest value is the unstable fault energy, and isn't a dislocation's Peierls barrier. On the straight path the atoms and the cell relax only along the normal. On the free path they also relax sideways, at right angles to the vector. No atom relaxes along the vector, and the plane keeps its smallest cell, so a lower route may exist. This slip was chosen for its wide gap and short vector, and needn't be one that the crystal uses. Where the plane has unlike gaps between its layers of atoms, the curve is for one of them, which the structure shows.", "method": "r²SCAN, with plane waves and PAW, in a leaning periodic cell of 48 atoms with no vacuum, and one slip plane in its 21 Å. The learned potential PET-MAD mapped 187 shifts, up to 2.0 Å to either side of the straight path. Its lowest route gave the free path's starts. The plane waves faded out smoothly about a cutoff of 390 eV, with Gaussian smearing of 0.2 eV, and energies are taken to zero width. It was relaxed on 6×5×2 k-points, and its energy is on 10×9×2. The DFT code's search for lower electronic states ran on each final structure, on the coarser mesh, and included magnetic ones. PBEsol, RPBE and LDA repeated the highest points as single points on r²SCAN's structures, at 360, 360 and 360 eV. The structures were scaled by 0.994 for PBEsol, 1.018 for RPBE and 0.986 for LDA, which brings the pure host to that functional's own volume. There is no spin–orbit coupling, and no vibration or temperature. Neighbours are listed out to 3.04 Å, or to 1.22 times the nearest one's distance if that is more.", "known_errors": "The energy of slip hasn't been checked against measurements. Cells half as long again moved six curves' tops by 0.3% on average. A search on a wider grid, with about four times the points, found no lower unbroken path for any of 20 curves drawn at random.", "geometry_r2SCAN": {"vector_in_the_printed_cells_ang": [-5.767, 0.0, 0.0], "its_length_ang": 5.767, "gap_between_the_atomic_planes_ang": 1.782}, "straight_path": {"highest_energy_mJ_per_m2": {"r2SCAN": 1227, "PBEsol": 1317, "RPBE": 1008, "LDA": 1416}, "agreement": "The methods agree on the sign. They span 408, or 33% of their mean size.", "its_share_of_the_vector": 0.34, "steepest_slope_r2SCAN_GPa": 11.48, "curve_r2SCAN": {"share_of_the_vector": [0.062, 0.125, 0.188, 0.25, 0.312, 0.34, 0.375, 0.438, 0.5, 0.562, 0.625, 0.688, 0.75, 0.812, 0.875, 0.938], "energy_mJ_per_m2": [171, 495, 830, 1084, 1215, 1227, 1205, 1102, 984, 904, 888, 924, 952, 877, 617, 220], "restoring_stress_GPa": [7.85, 9.54, 8.49, 5.42, 1.69, -0.09, -1.93, -3.3, -2.93, -1.44, 0.34, 1.2, -0.2, -4.35, -9.6, -10.72], "expansion_along_the_normal_ang": [0.06, 0.16, 0.25, 0.32, 0.34, 0.33, 0.32, 0.32, 0.37, 0.43, 0.47, 0.49, 0.47, 0.38, 0.24, 0.08], "shortest_distance_across_the_plane_ang": ["Ge–Pd 2.48", "Pd–Ge 2.51", "Pd–Ge 2.56", "Ge–Ge 2.56", "Ge–Ge 2.52", "Ge–Ge 2.50", "Ge–Ge 2.49", "Ge–Ge 2.50", "Ge–Ge 2.56", "Pd–Ge 2.54", "Ge–Pd 2.51", "Pd–Ge 2.50", "Pd–Ge 2.50", "Ge–Pd 2.49", "Ge–Pd 2.46", "Pd–Ge 2.47"]}, "at_the_highest_point_r2SCAN": {"on_the_coarser_mesh_mJ_per_m2": 1227, "nearest_inequivalent_atoms": [{"element": "Ge", "height_ang": -2.69, "neighbours_ang": "1 Pd at 2.497, 1 Pd at 2.505, 2 Pd at 2.590, 1 Pd at 2.650, 1 Pd at 2.673, 1 Ge at 2.848, 1 Ge at 3.021", "bader_charge_e": 0.39}, {"element": "Ge", "height_ang": -1.09, "neighbours_ang": "1 Pd at 2.496, 1 Ge at 2.504, 1 Pd at 2.518, 1 Pd at 2.605, 1 Pd at 2.649, 1 Pd at 2.757, 1 Ge at 2.848", "bader_charge_e": 0.25}, {"element": "Pd", "height_ang": -0.97, "neighbours_ang": "1 Ge at 2.496, 1 Ge at 2.505, 1 Ge at 2.592, 1 Ge at 2.649, 1 Ge at 2.757, 2 Pd at 2.977, 1 Pd at 3.045", "bader_charge_e": -0.3}, {"element": "Pd", "height_ang": 1.09, "neighbours_ang": "1 Ge at 2.496, 1 Ge at 2.505, 1 Ge at 2.592, 1 Ge at 2.649, 1 Ge at 2.757, 2 Pd at 2.977, 1 Pd at 3.045", "bader_charge_e": -0.3}, {"element": "Ge", "height_ang": 1.21, "neighbours_ang": "1 Pd at 2.496, 1 Ge at 2.504, 1 Pd at 2.518, 1 Pd at 2.605, 1 Pd at 2.649, 1 Pd at 2.757, 1 Ge at 2.848", "bader_charge_e": 0.25}, {"element": "Ge", "height_ang": 2.82, "neighbours_ang": "1 Pd at 2.497, 1 Pd at 2.505, 2 Pd at 2.590, 1 Pd at 2.650, 1 Pd at 2.673, 1 Ge at 2.848, 1 Ge at 3.021", "bader_charge_e": 0.39}], "cell_ang": [[5.767, 0.0, 0.0], [0.0, 6.281, 0.0], [-1.961, 0.0, 21.714]], "atoms_ang": ["Pd 2.902 4.342 0.793", "Pd 0.019 5.080 0.793", "Ge 3.953 0.489 0.801", "Ge 1.069 2.651 0.801", "Pd -0.019 1.201 2.584", "Pd 2.865 1.939 2.584", "Ge 4.698 3.630 2.568", "Ge 1.814 5.792 2.568", "Pd 2.902 4.342 4.336", "Pd 0.019 5.080 4.336", "Ge 3.953 0.489 4.379", "Ge 1.069 2.651 4.379", "Pd -0.019 1.201 6.158", "Pd 2.865 1.939 6.158", "Ge 4.698 3.630 6.110", "Ge 1.814 5.792 6.110", "Pd 2.902 4.342 7.865", "Pd 0.019 5.080 7.865", "Ge 3.953 0.489 8.006", "Ge 1.069 2.651 8.006", "Pd -0.019 1.201 9.735", "Pd 2.865 1.939 9.735", "Ge 4.698 3.630 9.613", "Ge 1.814 5.792 9.613", "Pd 0.941 4.342 11.789", "Pd 3.825 5.080 11.789", "Ge 1.992 0.489 11.911", "Ge -0.891 2.651 11.911", "Pd 3.788 1.201 13.659", "Pd 0.904 1.939 13.659", "Ge 2.737 3.630 13.518", "Ge -0.147 5.792 13.518", "Pd 0.941 4.342 15.365", "Pd 3.825 5.080 15.365", "Ge 1.992 0.489 15.413", "Ge -0.891 2.651 15.413", "Pd 3.788 1.201 17.187", "Pd 0.904 1.939 17.187", "Ge 2.737 3.630 17.145", "Ge -0.147 5.792 17.145", "Pd 0.941 4.342 18.940", "Pd 3.825 5.080 18.940", "Ge 1.992 0.489 18.955", "Ge -0.891 2.651 18.955", "Pd 3.788 1.201 20.730", "Pd 0.904 1.939 20.730", "Ge 2.737 3.630 20.722", "Ge -0.147 5.792 20.722"]}}, "free_path": "It leapt 2.3 Å sideways between two points, past a ridge that wasn't calculated, so it gives no barrier.", "perfect_crystal_r2SCAN": {"space_group": "Pnma (62)", "unstrained_cell_to_which_the_indices_refer": {"a_ang": 5.767, "b_ang": 3.563, "c_ang": 6.281, "alpha": 90.0, "beta": 90.0, "gamma": 90.0}, "bulk_modulus_at_fixed_shape_and_sites_GPa": 146, "atoms": [{"element": "Pd", "neighbours_ang": "1 Ge at 2.493, 2 Ge at 2.542, 2 Ge at 2.628, 1 Ge at 2.646, 2 Pd at 2.977, 2 Pd at 2.991", "bader_charge_e": -0.36}, {"element": "Ge", "neighbours_ang": "1 Pd at 2.493, 2 Pd at 2.542, 2 Pd at 2.628, 1 Pd at 2.646, 2 Ge at 2.951", "bader_charge_e": 0.36}]}, "run_times": ["r²SCAN relaxation of the perfect crystal, in the DFT code (8 atoms): 119 s on 8 vCPUs (AMD EPYC).", "a search of paths of slip on the learned potential PET-MAD (32 atoms): 72 s on 16 vCPUs (AMD EPYC).", "r²SCAN single points of the perfect crystal, in the DFT code (48 atoms): 876 s on 8 vCPUs (Intel Xeon).", "r²SCAN relaxations and single points along a slip, in the DFT code, 32 runs (48 atoms): 230 to 2,214 s each on 16 vCPUs (AMD EPYC, AMD EPYC 9755, Intel Xeon).", "PBEsol search for the perfect crystal's volume, in the DFT code (8 atoms): 26 s on 8 vCPUs (AMD EPYC).", "PBEsol single points on r²SCAN's structures, in the DFT code (48 atoms): 233 s on 16 vCPUs (AMD EPYC).", "RPBE search for the perfect crystal's volume, in the DFT code (8 atoms): 37 s on 8 vCPUs (AMD EPYC).", "RPBE single points on r²SCAN's structures, in the DFT code (48 atoms): 535 s on 16 vCPUs (Intel Xeon).", "LDA search for the perfect crystal's volume, in the DFT code (8 atoms): 28 s on 8 vCPUs (AMD EPYC).", "LDA single points on r²SCAN's structures, in the DFT code (48 atoms): 538 s on 16 vCPUs (Intel Xeon)."]}